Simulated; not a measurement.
{"material": "amorphous Si₇₄Y₂₆ oxide", "family": "silicate, aluminate and oxynitride glasses", "design": {"Al": 0, "Mg": 0, "Sr": 0, "La": 0, "Y": 26, "Sc": 0, "Ta": 0, "Ti": 0, "nitrogen": 0}, "nominal_atomic_percent": {"Si": 25.78, "Y": 9.06, "O": 65.16}, "method": "One small cell of this glass, which a learned potential quenched from the melt. r²SCAN in the DFT code relaxed the atoms without spin, in a cell whose volume the potential had set, and HSE06 was run on the result. A gap lies between a cell's highest filled and lowest empty levels at Γ, so tail and defect states count. The formation energy is from the elements' crystals and O₂ and N₂ molecules, with no correction. The quench is many orders of magnitude faster than any real melt's, and the glass has no hydrogen or pores, so a deposited film may be denser or lighter. This composition may crystallise or unmix when it is really melted.", "check_against_measurements": "None of these values has been checked against measurements.", "atoms_in_the_cell": {"O": 51, "Si": 21, "Y": 6}, "shows_crystalline_order": false, "formation_energy_ev_per_atom": -3.106, "r2scan_gap_ev": 4.84, "hse06_gap_ev": 5.913, "relaxation": {"converged": true, "steps": 8, "energy_change_ev": -0.138, "largest_force_left_ev_per_angstrom": 0.045}, "structure_from_the_learned_potential": {"cubic_cell_side_angstrom": 10.413, "positions_angstrom": {"O": [[5.672, 10.067, 1.293], [7.36, 6.998, 7.453], [2.585, 7.786, 10.034], [8.624, 9.786, 5.684], [8.898, 5.193, 8.481], [2.985, 7.544, 5.071], [1.62, 4.008, 3.345], [4.733, 4.334, 9.802], [4.358, 7.309, 8.32], [3.964, 2.033, 8.641], [10.301, 2.964, 8.475], [0.571, 1.181, 1.82], [0.677, 5.082, 9.885], [6.826, 6.111, 9.912], [1.855, 7.72, 7.426], [2.467, 2.863, 1.148], [3.912, 4.428, 7.224], [4.999, 0.93, 3.487], [3.708, 10.08, 5.361], [10.0, 1.41, 6.319], [7.502, 9.881, 9.939], [8.204, 0.635, 1.709], [9.062, 7.596, 4.365], [5.076, 5.32, 4.693], [4.123, 3.888, 2.891], [2.956, 2.115, 4.777], [4.231, 8.822, 3.103], [5.646, 5.708, 1.878], [0.775, 6.304, 5.267], [5.507, 8.106, 5.408], [3.314, 9.796, 8.371], [6.843, 3.918, 3.133], [9.019, 7.658, 9.484], [7.545, 1.205, 7.217], [2.736, 5.564, 1.347], [7.435, 3.362, 5.621], [1.039, 3.452, 6.034], [3.078, 0.343, 1.801], [0.687, 8.948, 5.386], [0.175, 6.479, 2.61], [8.907, 3.735, 0.222], [8.999, 5.027, 4.314], [9.95, 9.508, 0.543], [9.073, 2.495, 3.689], [6.446, 1.95, 0.253], [9.923, 9.95, 3.336], [6.146, 3.322, 7.88], [5.313, 1.782, 5.929], [1.798, 1.357, 7.452], [9.461, 10.035, 8.253], [1.917, 0.878, 9.954]], "Si": [[9.709, 0.113, 1.826], [8.123, 3.665, 4.173], [0.61, 2.409, 7.167], [2.808, 0.903, 8.602], [1.547, 7.647, 5.833], [4.188, 8.64, 4.734], [8.878, 0.374, 6.921], [2.678, 4.151, 2.112], [9.987, 6.274, 4.069], [6.632, 2.399, 6.635], [5.445, 4.826, 3.204], [7.981, 6.493, 8.825], [2.044, 1.328, 1.057], [9.828, 4.224, 9.425], [9.626, 9.054, 4.674], [6.926, 0.503, 0.669], [3.01, 8.201, 8.513], [4.513, 10.255, 2.379], [4.223, 1.149, 4.915], [4.59, 3.524, 8.409], [8.964, 9.287, 9.617]], "Y": [[4.501, 6.384, 0.082], [6.838, 4.02, 0.525], [2.923, 4.313, 5.227], [0.657, 2.134, 4.144], [5.533, 6.419, 6.639], [0.91, 6.756, 0.642]]}}, "structure_relaxed_by_dft": {"cubic_cell_side_angstrom": 10.413, "positions_angstrom": {"O": [[5.672, 10.017, 1.3], [7.422, 7.056, 7.437], [2.631, 7.78, 10.027], [8.604, 9.847, 5.631], [8.936, 5.207, 8.46], [2.969, 7.567, 5.093], [1.627, 4.013, 3.337], [4.718, 4.324, 9.816], [4.363, 7.307, 8.272], [3.985, 2.001, 8.702], [10.376, 2.997, 8.499], [0.57, 1.179, 1.81], [0.656, 5.097, 9.957], [6.829, 6.065, 9.852], [1.835, 7.758, 7.433], [2.454, 2.875, 1.126], [3.876, 4.359, 7.241], [5.014, 0.91, 3.486], [3.765, 10.072, 5.387], [9.996, 1.429, 6.365], [7.479, 9.874, 9.933], [8.193, 0.635, 1.692], [9.022, 7.606, 4.384], [5.093, 5.287, 4.717], [4.122, 3.877, 2.915], [2.959, 2.071, 4.757], [4.172, 8.837, 3.099], [5.644, 5.714, 1.893], [0.733, 6.337, 5.305], [5.526, 8.086, 5.32], [3.314, 9.794, 8.359], [6.842, 3.91, 3.147], [9.004, 7.644, 9.518], [7.524, 1.201, 7.231], [2.778, 5.563, 1.361], [7.444, 3.381, 5.659], [1.026, 3.449, 5.998], [3.093, 0.37, 1.771], [0.662, 8.964, 5.371], [0.164, 6.488, 2.648], [8.883, 3.701, 0.188], [8.971, 5.044, 4.33], [9.942, 9.534, 0.503], [9.061, 2.509, 3.723], [6.392, 1.919, 0.269], [9.914, 9.905, 3.286], [6.142, 3.313, 7.916], [5.306, 1.837, 5.915], [1.847, 1.403, 7.424], [9.412, 9.988, 8.221], [1.887, 0.875, 9.931]], "Si": [[9.698, 0.112, 1.798], [8.109, 3.677, 4.201], [0.626, 2.429, 7.172], [2.814, 0.898, 8.596], [1.526, 7.669, 5.843], [4.179, 8.63, 4.728], [8.863, 0.377, 6.91], [2.694, 4.141, 2.113], [9.963, 6.292, 4.099], [6.625, 2.414, 6.658], [5.444, 4.828, 3.214], [7.998, 6.486, 8.8], [2.036, 1.335, 1.031], [9.83, 4.242, 9.432], [9.606, 9.061, 4.655], [6.903, 0.488, 0.664], [3.022, 8.19, 8.501], [4.506, 10.256, 2.377], [4.251, 1.133, 4.914], [4.578, 3.504, 8.433], [8.932, 9.264, 9.605]], "Y": [[4.555, 6.385, 0.058], [6.843, 3.993, 0.541], [2.999, 4.242, 5.234], [0.66, 2.178, 4.141], [5.603, 6.462, 6.625], [0.965, 6.749, 0.7]]}}, "run_times": ["a learned potential's quench at 7 K/ps in LAMMPS, 4 melts to a run, 4 runs (399 atoms): 3,291 to 5,253 s each on 4 vCPUs (AMD EPYC).", "a learned potential's quench of 6 small cells in LAMMPS (83 atoms): 158 s on 4 vCPUs (Intel Xeon).", "r²SCAN relaxation, 6 runs (78 to 83 atoms): 23 to 38 s each on 16 vCPUs (AMD EPYC).", "r²SCAN single point, 6 runs (78 to 83 atoms): 5 to 8 s each on 16 vCPUs (AMD EPYC).", "HSE06 single point, 6 runs (78 to 83 atoms): 11 to 18 s each on 16 vCPUs (AMD EPYC)."]}